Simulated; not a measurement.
{"material": "R-3m Pt₃Te₄(0001) on P4₁2₁2 TeO₂(110)", "family": "metals on semiconductors and insulators", "design": {"substrate": "TeO2", "film": "Pt3Te4", "fit": 1}, "method": "One abrupt interface between two stoichiometric slabs in vacuum, at 0 K, with the film strained to the substrate. Indices are on the axes of each space group's standard setting. Each crystal was relaxed beforehand in r²SCAN+rVV10 in VASP. The learned potential PET-MAD ranked its faces and endings, and with D3 chose the arrangement, and but for magnetic metals and some other magnets set the film's thinning and inner displacements and each slab's far face, which DFT holds as they are. r²SCAN+rVV10 in our DFT code (PAW, 480 eV, dipole correction) relaxed up to 6 Å on each side of the interface, and the same atoms of each slab alone, for up to three pairs of endings. The values are those of the pair with the highest work of separation less the cost of its two cuts, which is the potential's less what the bare slabs gain in DFT. Band edges are those of the unstrained bulk crystals in HSE06, plus any spin–orbit shift from r²SCAN in VASP, lined up by the atoms' potentials in each slab's middle, and followed to the interface along any field there.", "check_against_measurements": {"summary": "The barriers were compared with published measurements on 249 pairs, whatever face was measured and with a pair's two barriers related by its measured gap, and were 0.45 eV off for electrons and 0.53 for holes (root mean square), with the largest misses on wide gaps. Their differences between two substrates under one metal beat predicting none, though for electrons only narrowly without the gaps of over 5 eV, but those between two metals on one substrate didn't: they were 0.44 eV off against 0.38, though 70% of those measured at 0.2 eV or more had the right sign. The works were compared with those of 62 pairs, mostly from liquid drops on ceramics or glass and then raised by 28% (the median by which the solid metals' calculated surface energies exceed their liquids' measured surface tensions), and were 0.76 J/m² too high on average, most of all on nitrides, SiC and diamond, and their differences were worse than predicting none (1.04 against 0.54 J/m²). The dipole is unchecked. Where two metals' barriers were calculated to differ by 0.65 eV or more, the measured difference was typically a third of that, so a ranking of metals is the calculation's, and may not hold in real contacts. The 25 electron barriers that were calculated at 0.6 eV or less, with 1.5 eV or more for holes, were 0.5 eV too low on average. About a fifth of the library was added after this comparison: most of its magnets, ordered alloys and semimetals, every crystal of over 24 atoms, and those with Pr, Nd or a noble gas. Eleven electron barriers with those metals, seven of them Cr's, were then 0.77 eV off, or 0.43 without Cr on BN, which was 2.2 eV too low. Three more were stopped unfinished.", "properties": {"electron barrier": {"bar": "missed, with an error in a change of substrate of 0.63 eV, against a bar of 0.40 and 1.31 for predicting no change", "least_change_taken_as_resolved": "0.65 eV"}, "hole barrier": {"bar": "missed, with an error in a change of substrate of 0.80 eV, against a bar of 0.40 and 1.71 for predicting no change", "least_change_taken_as_resolved": "0.8 eV"}}, "failed": {"a barrier's change between two metals on one substrate": "an error of 0.44 eV, against a bar of 0.40 and 0.38 for predicting no change", "work of separation": "an error in a change of 1.04 J/m², against a bar of 0.45 and 0.54 for predicting no change"}}, "known_limit": "Against measurements of liquid metals on crystals with a gap, this method's works of separation did worse than predicting no change. They are those of ideal, clean faces, and can be many times the measured ones, above all on diamond, SiC and nitrides.", "warnings": ["Nothing tests how far the two crystals would react in time, or whether this interface could be grown. Other faces, endings or oxygen contents can give very different values."], "caution": "Some of these results are doubtful; see the notes after them.", "substrate": {"formula": "TeO2", "space_group": "P4_12_12", "lattice_lengths_A": [4.776, 4.776, 7.6], "face": "(110)", "cells_in_the_ending": 1, "outer_planes_before_relaxing": "Te₂, O₂ at 0.4 Å, O₂ at 1.3 Å, O₂ at 2.0 Å (the cut goes through a plane of Te₄, and leaves it partly filled, with Te₂)", "on_the_relaxed_bare_face": "each element's outermost atom lies at a depth of 0.0 Å for O and 0.4 Å for Te", "hse06_gap_eV": 4.13, "r2scan_rvv10_gap_without_spin_orbit_coupling_eV": 3.46, "spin_orbit_coupling_included": true, "bare_ionisation_energy_eV": 6.07, "bare_electron_affinity_eV": 1.95}, "film": {"formula": "Pt3Te4", "space_group": "R-3m", "lattice_lengths_A": [3.997, 3.997, 36.232], "face": "(0001)", "cells_in_the_ending": 1, "outer_planes_before_relaxing": "Te, Pt at 1.2 Å, Pt at 2.7 Å", "on_the_relaxed_bare_face": "each element's outermost atom lies at a depth of 0.0 Å for Te and 1.3 Å for Pt", "note": "The lattice lengths are the unstrained crystal's, and the bare levels the strained film's.", "bare_work_function_eV": 4.7}, "fit": "4 cells of Pt₃Te₄(0001) on 1 of TeO₂(110), with [10-10] along [1-10], in 51.3 Å² and 100 atoms; the film is strained by −2.4% and −4.9% in the plane and +6.0% along its normal", "values": {"electron_barrier_eV": 2.77, "hole_barrier_eV": 1.35, "work_of_separation_J_per_m2": 0.25, "shortest_distance_across_A": 3.49, "interface_dipole_eV": -0.02}, "standard_errors": {}, "definitions": {"electron_barrier_eV": "The substrate's conduction edge less the Fermi level.", "hole_barrier_eV": "The Fermi level less the substrate's valence edge.", "work_of_separation_J_per_m2": "The energy to part the interface into two relaxed slabs, with the film still strained.", "shortest_distance_across_A": "The shortest distance between an atom of the substrate and one of the film.", "interface_dipole_eV": "How far joining raises the film's levels against the substrate's, from where a common vacuum level puts them."}, "search": ["the learned potential PET-MAD, with D3's dispersion, relaxed 64 placings of 4 pairs of endings, and has a work of separation of 0.28 J/m² for this one", "TeO₂ ends, before relaxing and in one cell of its face, in Te₂, O₂ at 0.4 Å, O₂ at 1.3 Å, O₂ at 2.0 Å (the cut goes through a plane of Te₄, and leaves it partly filled, with Te₂)", "Pt₃Te₄ ends, before relaxing and in one cell of its face, in Te, Pt at 1.2 Å, Pt at 2.7 Å"], "other_endings": ["in the same DFT with Pt₃Te₄ ending in Te, Pt at 1.4 Å, Te at 2.8 Å, which ranks 0.02 J/m² behind: electron barrier 2.62 eV, hole barrier 1.50 eV, dipole +0.04 eV and work of separation 0.22 J/m², with a bare work function of 4.61 eV for Pt₃Te₄ and Te–O nearest across (its joined cell's furthest atom, of O, moved 0.97 Å)", "in the same DFT with TeO₂ ending in O, Te₂ at 0.5 Å, O at 0.8 Å, O₂ at 1.7 Å (the cut goes through a plane of TeO₂, and leaves it partly filled, with O), which ranks 0.05 J/m² behind: electron barrier 2.56 eV, hole barrier 1.57 eV, dipole −0.25 eV and work of separation 0.27 J/m², with a bare ionisation energy of 6.52 eV for TeO₂ and Te–O nearest across (its joined cell's furthest atom, of O, moved 1.05 Å)"], "bonding": "shortest distance across 3.49 Å (Te–O, the film's atom first); contacts within 1.17 times their covalent radii and 0.7 Å of both atoms' shortest: none", "structure": {"cell_A": [[6.754, 0.0, 0.0], [0.0, 7.6, 0.0], [0.0, 0.0, 48.0]], "symbols": "Te Te O O O O O O O O Te Te Te Te O O O O O O O O Te Te Te Te O O O O O O O O Te Te Te Te O O O O O O O O Te Te Te Te O O O O O O O O Te Te Te Te O O O O O O O O Te Te Te Pt Te Te Pt Pt Te Te Pt Te Te Pt Pt Te Te Pt Te Te Pt Pt Te Te Pt Te Te Pt Pt Te", "substrate_atoms": 72, "positions_from_the_learned_potential_A": [[3.28, 1.98, 7.71], [0.07, 0.45, 7.7], [2.22, 0.45, 7.97], [4.8, 1.0, 7.24], [0.13, 1.95, 8.82], [6.41, 6.65, 8.84], [2.91, 5.32, 9.58], [3.73, 2.4, 9.52], [1.33, 3.46, 10.67], [5.44, 4.39, 10.33], [3.36, 4.0, 10.74], [0.11, 2.04, 10.94], [6.61, 5.78, 10.84], [3.36, 7.57, 11.03], [5.36, 7.1, 11.39], [1.27, 0.55, 11.11], [3.7, 1.39, 12.26], [2.87, 6.18, 12.24], [6.36, 5.15, 12.88], [0.43, 2.32, 13.02], [4.71, 3.31, 13.88], [2.04, 4.29, 13.88], [0.0, 3.8, 14.14], [3.53, 1.9, 14.29], [3.22, 5.7, 14.29], [0.0, 0.0, 14.44], [2.04, 7.11, 14.7], [4.71, 0.49, 14.7], [0.41, 1.41, 15.63], [6.35, 6.19, 15.63], [2.97, 5.21, 16.33], [3.78, 2.39, 16.33], [1.34, 3.31, 17.26], [5.42, 4.29, 17.26], [3.38, 3.8, 17.51], [0.15, 1.9, 17.67], [6.6, 5.7, 17.67], [3.38, 0.0, 17.82], [5.42, 7.11, 18.07], [1.34, 0.49, 18.07], [3.78, 1.41, 19.0], [2.97, 6.19, 19.0], [6.35, 5.21, 19.71], [0.41, 2.39, 19.71], [4.71, 3.31, 20.64], [2.04, 4.29, 20.64], [0.0, 3.8, 20.89], [3.53, 1.9, 21.04], [3.22, 5.7, 21.04], [0.0, 0.0, 21.2], [2.04, 7.11, 21.45], [4.71, 0.49, 21.45], [0.39, 1.36, 22.46], [6.31, 6.13, 22.31], [3.05, 5.17, 23.07], [3.88, 2.37, 23.08], [1.4, 3.3, 23.99], [5.5, 4.34, 24.22], [3.41, 3.76, 24.3], [0.14, 1.96, 24.52], [6.66, 5.83, 24.38], [3.4, 0.18, 24.61], [5.43, 7.23, 24.7], [1.32, 0.57, 25.0], [3.84, 1.52, 25.75], [3.03, 6.18, 25.83], [0.01, 5.71, 26.48], [0.29, 2.76, 26.52], [4.61, 4.24, 27.22], [2.04, 4.58, 28.01], [6.7, 4.22, 27.61], [3.48, 5.7, 27.63], [4.21, 4.53, 40.76], [5.36, 6.43, 39.26], [3.13, 6.43, 37.79], [4.3, 4.53, 34.99], [5.45, 6.42, 33.64], [6.62, 4.52, 32.11], [4.39, 4.52, 30.83], [4.21, 0.73, 40.76], [5.36, 2.63, 39.26], [3.13, 2.63, 37.79], [4.29, 0.73, 34.97], [5.45, 2.63, 33.64], [6.58, 0.73, 32.12], [4.37, 0.73, 30.77], [0.83, 6.43, 40.76], [1.98, 0.73, 39.26], [6.51, 0.73, 37.79], [0.92, 6.43, 34.97], [2.07, 0.73, 33.63], [3.22, 6.44, 32.11], [0.99, 6.44, 30.79], [0.83, 2.63, 40.76], [1.98, 4.53, 39.26], [6.51, 4.53, 37.79], [0.92, 2.63, 34.98], [2.08, 4.53, 33.64], [3.22, 2.62, 32.12], [1.01, 2.6, 30.8]], "relaxed_positions_A": [[3.28, 1.98, 7.71], [0.07, 0.45, 7.7], [2.22, 0.45, 7.97], [4.8, 1.0, 7.24], [0.13, 1.95, 8.82], [6.41, 6.65, 8.84], [2.91, 5.32, 9.58], [3.73, 2.4, 9.52], [1.33, 3.46, 10.67], [5.44, 4.39, 10.33], [3.36, 4.0, 10.74], [0.11, 2.04, 10.94], [6.61, 5.78, 10.84], [3.36, 7.57, 11.03], [5.36, 7.1, 11.39], [1.27, 0.55, 11.11], [3.7, 1.39, 12.26], [2.87, 6.18, 12.24], [6.36, 5.15, 12.88], [0.43, 2.32, 13.02], [4.71, 3.31, 13.88], [2.04, 4.29, 13.88], [0.0, 3.8, 14.14], [3.53, 1.9, 14.29], [3.22, 5.7, 14.29], [0.0, 0.0, 14.44], [2.04, 7.11, 14.7], [4.71, 0.49, 14.7], [0.41, 1.41, 15.63], [6.35, 6.19, 15.63], [2.97, 5.21, 16.33], [3.78, 2.39, 16.33], [1.34, 3.31, 17.26], [5.42, 4.29, 17.26], [3.38, 3.8, 17.51], [0.15, 1.9, 17.67], [6.6, 5.7, 17.67], [3.38, 0.0, 17.82], [5.42, 7.11, 18.07], [1.34, 0.49, 18.07], [3.78, 1.41, 19.0], [2.97, 6.19, 19.0], [6.35, 5.21, 19.71], [0.41, 2.39, 19.71], [4.71, 3.31, 20.64], [2.04, 4.29, 20.64], [0.0, 3.8, 20.89], [3.53, 1.9, 21.04], [3.22, 5.7, 21.04], [0.0, 0.0, 21.2], [2.04, 7.11, 21.45], [4.71, 0.49, 21.45], [0.39, 1.36, 22.45], [6.32, 6.13, 22.31], [3.05, 5.18, 23.08], [3.88, 2.37, 23.1], [1.39, 3.3, 23.98], [5.5, 4.34, 24.22], [3.4, 3.77, 24.29], [0.15, 1.96, 24.49], [6.65, 5.83, 24.36], [3.41, 0.19, 24.61], [5.43, 7.22, 24.69], [1.33, 0.58, 24.99], [3.84, 1.47, 25.81], [3.04, 6.17, 25.81], [-0.01, 5.71, 26.48], [0.31, 2.76, 26.52], [4.62, 4.25, 27.23], [2.05, 4.66, 28.05], [6.69, 4.22, 27.59], [3.5, 5.72, 27.6], [4.13, 4.55, 40.73], [5.28, 6.45, 39.23], [3.05, 6.45, 37.76], [4.3, 4.56, 34.99], [5.46, 6.44, 33.67], [6.62, 4.55, 32.13], [4.38, 4.56, 30.87], [4.13, 0.75, 40.73], [5.28, 2.65, 39.23], [3.05, 2.65, 37.76], [4.31, 0.75, 34.97], [5.46, 2.67, 33.68], [6.59, 0.76, 32.15], [4.38, 0.76, 30.8], [0.76, 6.45, 40.73], [1.9, 0.75, 39.23], [6.43, 0.75, 37.76], [0.93, 6.46, 34.98], [2.08, 0.76, 33.67], [3.22, 6.47, 32.13], [0.98, 6.48, 30.82], [0.76, 2.65, 40.73], [1.9, 4.55, 39.23], [6.43, 4.55, 37.76], [0.93, 2.66, 34.98], [2.09, 4.56, 33.67], [3.22, 2.65, 32.14], [1.0, 2.63, 30.83]], "largest_force_eV_per_A": 0.027}, "notes_on_the_results": {"warnings": ["TeO₂'s bare levels, and so the dipole, are those of its partly filled plane, and may be far from a real surface's. So may the line-up, where the crystals hardly bond."]}, "run_times": ["structure search with the learned potential PET-MAD and D3 (100 atoms): 317 s on 16 vCPUs (AMD EPYC).", "r²SCAN+rVV10 potentials and edges of a bulk crystal in our DFT code (12 atoms): 5 s on 16 vCPUs (AMD EPYC).", "HSE06 band edges of a bulk crystal in our DFT code (12 atoms): 10 s on 16 vCPUs (AMD EPYC).", "r²SCAN+rVV10 relaxation of a slab in our DFT code, 7 runs (28 to 100 atoms): 36 to 573 s each on 16 vCPUs (Intel Xeon).", "r²SCAN+rVV10 single point of a slab in our DFT code, 7 runs (28 to 100 atoms): 31 to 699 s each on 16 vCPUs (Intel Xeon)."]}